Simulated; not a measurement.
{"formula": "FrLiZnSe2", "space_group": "I-4m2", "property": "effective masses", "method": {"name": "r²SCAN+rVV10 without spin–orbit coupling or phonons, as the bare bands' conductivity masses, averaged over each edge's carriers at 300 K", "program": "The DFT code and BoltzTraP2 26.3.1", "known_error": "In our tests against HSE06 with spin–orbit coupling, r²SCAN's mean masses were 8% off for the electrons of 12 semiconductors and 13% off for the holes of nine, which were mostly too light."}, "notes": ["A carrier's mass is the harmonic mean over directions.", "The distance to the next band is the least at one k-point, among the states within 0.1 eV of the edge.", "Spin–orbit coupling on its heavy atoms can change the masses markedly.", "Spin–orbit coupling splits a degenerate valence top, and can make the holes' density-of-states mass lighter.", "The remaining notes are on the crystal's structure and ground state.", "Nearly all the compounds of Fr from which the hull is built are copies of like elements' compounds, so a missing competing phase is likelier than usual.", "The gap in r²SCAN+rVV10 is typically 20 to 30% too narrow, by our tests.", "With spin–orbit coupling a gap in r²SCAN+rVV10 is usually too narrow, so it needn't be nearer the real one than the gap without."], "values": {"electron_mass_mₑ": 0.2, "electron_masses_by_direction_mₑ": {"in the ab plane": 0.19, "along c": 0.23}, "electron_density_of_states_mass_mₑ": 0.19, "effective_density_of_conduction_states_at_300_K_per_cm3": 2.1e+18, "conduction_bottom_at": "Γ", "distance_to_the_next_conduction_band_eV": 1.36, "hole_mass_mₑ": 1.3, "hole_masses_by_direction_mₑ": {"in the ab plane": 1.0, "along c": 2.5}, "hole_density_of_states_mass_mₑ": 2.5, "effective_density_of_valence_states_at_300_K_per_cm3": 9.7e+19, "valence_top_at": "Γ", "distance_to_the_next_valence_band_eV": 0.0}, "structure": {"cell": {"a": 4.198, "c": 14.778}, "sites": [["Fr", "2a", 0, 0, 0], ["Li", "2c", 0, 0.5, 0.25], ["Zn", "2d", 0, 0.5, 0.75], ["Se", "4e", 0, 0, 0.3444]], "relaxed_in": "r²SCAN+rVV10", "starting_structure": "a guess, made by putting other elements into another crystal's structure, with its cell estimated from like compounds, by learned potentials and a fit to DFT's volumes"}, "ground_state": {"method": "r²SCAN+rVV10", "program": "dft", "energy_above_hull_meV_per_atom": 0, "magnetic_order": "none"}, "notes_on_the_results": {"notes": ["Two bands meet at the valence top, to within 5 meV."]}, "run_times": {"this_property": ["r²SCAN+rVV10 single point with band energies, 4 runs (5 atoms, 64 k-points): from 14 s (bands at 48 k-points) to 65 s (bands at 185 k-points) on 4 vCPUs (Intel Xeon), summing to 2.6 min.", "r²SCAN+rVV10 single point with band energies, 2 runs (5 atoms, 64 k-points, bands at 320 k-points): 16 to 19 s each on 16 vCPUs (Intel Xeon).", "BoltzTraP2, band interpolation and Boltzmann transport (5 atoms, 4 bands, 404 irreducible k-points): 17 s on 4 vCPUs (AMD EPYC).", "Together these used 21 vCPU-minutes."]}}